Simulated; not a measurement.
{"reaction": "MoO2(acac)2 + (CH3)2NNH2 → MoO2(CH3N(CH3)NH)(acac) + Hacac", "what": "Protolysis in the gas: the CH3N(CH3)NH of (CH3)2NNH2 takes the place of acac on Mo, and that leaves with its H.", "abbreviations": {"Hacac": "acetylacetone (enol), C5H8O2", "acac": "acetylacetonate, C5H7O2"}, "about": "One reaction of two uncharged molecules in the gas. The first is a precursor for atomic layer or chemical vapour deposition, a fragment of one or the product of its earlier exchanges, and the other a co-reactant, etchant, by-product or radical that it may meet. Such reactions run where doses overlap, and are only analogues of those on a surface. The reaction was listed by rule, so the same pair may react faster in another way, and its molecules may never have been made. Each is taken as a monomer, though some, such as BH3 and many of Al's, dimerise. Formulas show which atoms are joined, and no multiple bonds.", "method": {"program": "PySCF 2.15.1, in Gaussian basis sets with density fitting. Elements beyond Kr have scalar-relativistic core potentials, and lighter ones no relativity.", "search": "The learned potential OrbMol-v2 searched each molecule's shapes, conformers and spins. It sought the path from random guesses with the bonds half made, and by drawing the free molecules together, and followed each saddle down on both sides. Isomers of one complex are taken to interconvert freely.", "structures": "The lowest few forms of each molecule and the lowest path's saddles were relaxed in ωB97X-D3(BJ), in def2-TZVP with def2-SVP on C and H. So were that path's intermediates, and the reactants' complex and the deepest one where the potential binds them by over 34 kJ/mol, in one whole spin. That functional also gave the harmonic vibrations (by finite differences), the dipoles, the Mayer bond orders and the Hirshfeld charges, whose free atoms are spherical, spin-restricted Hartree–Fock ones.", "energies": "Single points on those structures in def2-TZVPD, with no counterpoise correction. ωB97M-V is the main method, and each molecule has the spin that is lowest in it. Open shells are unrestricted, and so is a singlet saddle, pair's complex or molecule with a partly filled d shell, where ωB97X-D3(BJ) finds that lower. Those states were tested for stability only in that functional, from which the others start. The d⁰ molecules of Cr, Ru and Os were tested too, unless a doubt says otherwise, but are taken as open shells only where all four functionals prefer that by 8 kJ/mol or more, since exact exchange favours it. Other singlet molecules are restricted and untested. r²SCAN has no exact exchange, and usually puts barriers too low. Spin–orbit coupling is left out, but for the levels of free O, OH and halogen atoms, which are from separate first-order PBE0 runs in our DFT code.", "thermal_terms": "Ideal gases at 1 bar, of rigid rotors with unscaled harmonic vibrations, each in one conformer. The entropy of modes under about 100 cm⁻¹ is damped by Grimme's formula. All the methods share these terms."}, "known_errors": ["Against measurements on small molecules, ωB97M-V missed three of our five marks. Its reaction enthalpies are off by 7 kJ/mol on average (8%) in 27 cases with no transition metal, which passed, and by 20 (24%) in 14 with one, which missed. Its 16 rates of abstraction are off threefold on average, which passed. Its 12 other rates are off twentyfold, and their changes between like cases by 106%, which missed. The worst are its only two of transition metals: Ti(NMe2)4 with NH3 is ten million times too slow, for no known reason, and Fe(CO)4 with H2, which changes spin, 20,000 times too fast. Its 20 activation energies are off by 7 kJ/mol (42%), which missed. In that order CCSD(T), which lacks that Ti case, is off by 6%, 16%, elevenfold, eightfold and 21%. Four more cases have no calculated rate. Nearly all the rates are of silanes and germanes, and none is of Mo, W, Ru, Rh or Ir, nor of an exchange between centres, a silylation, an addition to an oxo or a transfer of O.", "In 47 random cases with a rate, most of them small, a separate search from other random starts gave one over ten times higher in 1 (2%), by 300,000 times, and over ten times lower in 2.", "DFT refines only the potential's lowest saddle for a stage, unless that fails. "], "molecules": {"MoO2(acac)2": {"spin": "singlet", "reacting_bonds": ["Mo–O 2.00 Å, order 0.58; summed over that group's 2 donor atoms, 0.95"], "charges_e": ["Mo +0.93"], "dipole_D": 7.13, "symmetry_number": 2}, "(CH3)2NNH2": {"spin": "singlet", "reacting_bonds": ["H–N 1.01 Å, order 0.99"], "dipole_D": 1.7, "symmetry_number": 1}, "MoO2(CH3N(CH3)NH)(acac)": {"spin": "singlet", "reacting_bonds": ["Mo–N 2.01 Å, order 0.92; summed over that group's 2 donor atoms, 1.35"], "charges_e": ["Mo +0.86"], "dipole_D": 3.66, "symmetry_number": 1}, "Hacac": {"spin": "singlet", "reacting_bonds": ["H–O 1.01 Å, order 0.86"], "dipole_D": 3.23, "symmetry_number": 1}}, "reaction_enthalpy_at_298_K_kJ_mol": {"ωB97M-V": 38.1, "PW6B95-D3(BJ)": 29.8, "PBE0-D3(BJ)": 23.2, "r²SCAN-D4": 28.9, "range": "14.9 kJ/mol, 50% of their mean size", "signs": "agree"}, "of_which_zero_point_kJ_mol": 2.2, "reaction_entropy_at_298_K_J_mol_K": 3.9, "ωB97M-V_reaction_free_energy_at_1_bar_kJ_mol": {"100 °C": 36.3, "200 °C": 35.6, "300 °C": 34.7, "400 °C": 33.8}, "paths": [{"whole_spin": "singlet", "tries": 200, "path": "The lowest found, which DFT didn't confirm whole, so it has no rate. A lower one may exist.", "stages": [{"no_saddle_in_DFT": "The potential has one between the reactants' complex and the products' complex. Its run crashed, or ran out of time or memory."}], "lowest_complexes_found": [{"what": "the reactants' complex", "enthalpy_over_the_free_reactants_at_298_K_kJ_mol": {"ωB97M-V": -34.6, "PW6B95-D3(BJ)": -31.3, "PBE0-D3(BJ)": -34.9, "r²SCAN-D4": -33.9, "range": "3.6 kJ/mol, 11% of their mean size", "signs": "agree"}, "entropy_at_298_K_J_mol_K": -173.5, "parting": ["Mo–O 1.99 Å, order 0.63; summed over that group's 2 donor atoms, 0.99", "H–N 1.01 Å, order 0.99"], "forming": ["Mo–N 4.11 Å, order 0.00", "H–O 2.18 Å, order 0.00"], "charge_on_the_first_reactants_atoms_e": 0.02}]}], "run_times": ["search over shapes, conformers and spins, with the learned potential OrbMol-v2, 2 runs (28 to 31 atoms): 139 to 189 s each on 16 vCPUs (AMD EPYC).", "ωB97X-D3(BJ) relaxations and vibrations, and single points in four functionals, in PySCF (31 atoms): 3,719 s on 32 vCPUs (AMD EPYC).", "search over shapes, conformers and spins, with the learned potential OrbMol-v2, 2 runs (12 to 15 atoms): 20 to 67 s each on 4 vCPUs (AMD EPYC, Intel Xeon).", "ωB97X-D3(BJ) relaxations and vibrations, and single points in four functionals, in PySCF (12 atoms): 291 s on 4 vCPUs (AMD EPYC).", "ωB97X-D3(BJ) relaxations and vibrations, and single points in four functionals, in PySCF (28 atoms): 8,332 s on 16 vCPUs (AMD EPYC).", "ωB97X-D3(BJ) relaxations and vibrations, and single points in four functionals, in PySCF (15 atoms): 399 s on 8 vCPUs (AMD EPYC).", "search for a reaction's path, with the learned potential OrbMol-v2 (43 atoms): 5,958 s on 16 vCPUs (AMD EPYC).", "a saddle search in PySCF, with no result as it passed its time limit: 60,004 s on 32 vCPUs (Intel Xeon).", "a saddle search in PySCF, with no result as it passed its time limit: 60,004 s on 60 vCPUs (Intel Xeon).", "ωB97X-D3(BJ) relaxation of a complex, its vibrations, and single points in four functionals, in PySCF (43 atoms): 14,887 s on 32 vCPUs (AMD EPYC).", "search for a reaction's path, with the learned potential OrbMol-v2 (43 atoms): 1,934 s on 32 vCPUs (AMD EPYC)."]}